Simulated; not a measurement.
{"reaction": "ScBr2Cl + HCl → ScBrCl2 + HBr", "what": "Protolysis in the gas: the Cl of HCl takes the place of Br on Sc, and that leaves with its H.", "about": "One reaction of two uncharged molecules in the gas. The first is a precursor for atomic layer or chemical vapour deposition, a fragment of one or the product of its earlier exchanges, and the other a co-reactant, etchant, by-product or radical that it may meet. Such reactions run where doses overlap, and are only analogues of those on a surface. The reaction was listed by rule, so the same pair may react faster in another way, and its molecules may never have been made. Each is taken as a monomer, though some, such as BH3 and many of Al's, dimerise. Formulas show which atoms are joined, and no multiple bonds.", "method": {"program": "PySCF 2.15.1, in Gaussian basis sets with density fitting. Elements beyond Kr have scalar-relativistic core potentials, and lighter ones no relativity.", "search": "The learned potential OrbMol-v2 searched each molecule's shapes, conformers and spins. It sought the path from random guesses with the bonds half made, and by drawing the free molecules together, and followed each saddle down on both sides. Isomers of one complex are taken to interconvert freely.", "structures": "The lowest few forms of each molecule and the lowest path's saddles were relaxed in ωB97X-D3(BJ), in def2-TZVP with def2-SVP on C and H. So were that path's intermediates, and the reactants' complex and the deepest one where the potential binds them by over 34 kJ/mol, in one whole spin. That functional also gave the harmonic vibrations (by finite differences), the dipoles, the Mayer bond orders and the Hirshfeld charges, whose free atoms are spherical, spin-restricted Hartree–Fock ones.", "energies": "Single points on those structures in def2-TZVPD, with no counterpoise correction. ωB97M-V is the main method, and each molecule has the spin that is lowest in it. Open shells are unrestricted, and so is a singlet saddle, pair's complex or molecule with a partly filled d shell, where ωB97X-D3(BJ) finds that lower. Those states were tested for stability only in that functional, from which the others start. The d⁰ molecules of Cr, Ru and Os were tested too, unless a doubt says otherwise, but are taken as open shells only where all four functionals prefer that by 8 kJ/mol or more, since exact exchange favours it. Other singlet molecules are restricted and untested. r²SCAN has no exact exchange, and usually puts barriers too low. Spin–orbit coupling is left out, but for the levels of free O, OH and halogen atoms, which are from separate first-order PBE0 runs in our DFT code.", "CCSD(T)": "On restricted Hartree–Fock orbitals with a frozen core, in def2-TZVPP, plus MP2's change on going to def2-QZVPP. It isn't extrapolated to a complete basis. Transition metals' outer s and p shells, and the d shells of Ga to Br and In to I, are correlated in these valence bases with no counterpoise correction, which overbinds their saddles and complexes (by up to 26 kJ/mol, or 39%, in a few tests in MP2).", "thermal_terms": "Ideal gases at 1 bar, of rigid rotors with unscaled harmonic vibrations, each in one conformer. The entropy of modes under about 100 cm⁻¹ is damped by Grimme's formula. All the methods share these terms.", "rates": "Transition-state theory from the free reactants over each saddle, with Eckart's tunnelling. That is in series with their meeting, as hard spheres 5 Å across, and with the products' parting, by detailed balance with such a meeting (or for a single product, with its falling apart at kT/h). They're forward rates, in the limit of high pressure, with any complex in a steady state. An error of 10 kJ/mol changes one eightfold at 300 °C. The shared entropies' error can be tenfold too, and isn't in the spread."}, "known_errors": ["Against measurements on small molecules, ωB97M-V missed three of our five marks. Its reaction enthalpies are off by 7 kJ/mol on average (8%) in 27 cases with no transition metal, which passed, and by 20 (24%) in 14 with one, which missed. Its 16 rates of abstraction are off threefold on average, which passed. Its 12 other rates are off twentyfold, and their changes between like cases by 106%, which missed. The worst are its only two of transition metals: Ti(NMe2)4 with NH3 is ten million times too slow, for no known reason, and Fe(CO)4 with H2, which changes spin, 20,000 times too fast. Its 20 activation energies are off by 7 kJ/mol (42%), which missed. In that order CCSD(T), which lacks that Ti case, is off by 6%, 16%, elevenfold, eightfold and 21%. Four more cases have no calculated rate. Nearly all the rates are of silanes and germanes, and none is of Mo, W, Ru, Rh or Ir, nor of an exchange between centres, a silylation, an addition to an oxo or a transfer of O.", "In 47 random cases with a rate, most of them small, a separate search from other random starts gave one over ten times higher in 1 (2%), by 300,000 times, and over ten times lower in 2.", "DFT refines only the potential's lowest saddle for a stage, unless that fails. "], "molecules": {"ScBr2Cl": {"spin": "singlet", "reacting_bonds": ["Sc–Br 2.41 Å, order 1.10"], "charges_e": ["Sc +0.63"], "dipole_D": 0.03, "symmetry_number": 2}, "HCl": {"spin": "singlet", "reacting_bonds": ["H–Cl 1.28 Å, order 0.99"], "dipole_D": 1.26, "symmetry_number": 1}, "ScBrCl2": {"spin": "singlet", "reacting_bonds": ["Sc–Cl 2.27 Å, order 1.10"], "charges_e": ["Sc +0.66"], "dipole_D": 0.04, "symmetry_number": 2}, "HBr": {"spin": "singlet", "reacting_bonds": ["H–Br 1.42 Å, order 0.99"], "dipole_D": 0.95, "symmetry_number": 1}}, "reaction_enthalpy_at_298_K_kJ_mol": {"ωB97M-V": -0.1, "PW6B95-D3(BJ)": 1.1, "PBE0-D3(BJ)": 1.7, "r²SCAN-D4": 0.4, "CCSD(T)": 2.6, "range": "2.7 kJ/mol, of values near zero", "signs": "too near zero to tell"}, "of_which_zero_point_kJ_mol": -1.0, "reaction_entropy_at_298_K_J_mol_K": 2.4, "ωB97M-V_reaction_free_energy_at_1_bar_kJ_mol": {"100 °C": -1.1, "200 °C": -1.5, "300 °C": -1.9, "400 °C": -2.3}, "paths": [{"whole_spin": "singlet", "tries": 64, "path": "The lowest found. A lower one may exist.", "stages": [{"no_barrier": "On the potential the free products can fall together into the reactants' complex with no barrier. ωB97X-D3(BJ) single points at 20 places on that approach, from +0 to -83 kJ/mol over those molecules in their lowest spins, show none over 4 kJ/mol, though one between two of them wouldn't show, and that functional and basis tend to bind more than ωB97M-V does."}], "lowest_complexes_found": [{"what": "the reactants' complex", "enthalpy_over_the_free_reactants_at_298_K_kJ_mol": {"ωB97M-V": -58.1, "PW6B95-D3(BJ)": -56.3, "PBE0-D3(BJ)": -59.1, "r²SCAN-D4": -60.1, "range": "3.8 kJ/mol, 7% of their mean size", "signs": "agree"}, "entropy_at_298_K_J_mol_K": -119.4, "parting": ["Sc–Br 2.45 Å, order 1.00", "H–Cl 1.30 Å, order 0.91"], "forming": ["Sc–Cl 2.64 Å, order 0.39", "H–Br 2.77 Å, order 0.03"], "charge_on_the_first_reactants_atoms_e": -0.27}]}], "rates": {"no_saddle": "The methods enter only by the reaction's free energy, so their agreement says nothing of the rate's error.", "°C": [100, 200, 300, 400], "log10_rate_constant_cm3_per_molecule_and_s": {"ωB97M-V": [-9.7, -9.6, -9.6, -9.6], "PW6B95-D3(BJ)": [-9.8, -9.7, -9.7, -9.6], "PBE0-D3(BJ)": [-9.8, -9.7, -9.7, -9.6], "r²SCAN-D4": [-9.7, -9.7, -9.6, -9.6], "CCSD(T)": [-9.9, -9.8, -9.7, -9.7], "range": [0.2, 0.2, 0.1, 0.1]}, "ωB97M-V_log10_chance_per_collision": [-0.3, -0.3, -0.3, -0.3], "ωB97M-V_limited_at_300_°C_by": "the reactants' meeting, so this is only a ceiling, and the need to line up can make the real rate far lower"}, "run_times": ["search over shapes, conformers and spins, with the learned potential OrbMol-v2, 4 runs (2 to 4 atoms): 10 to 16 s each on 4 vCPUs (AMD EPYC).", "ωB97X-D3(BJ) relaxations and vibrations, and single points in four functionals, in PySCF, 2 runs (4 atoms): 137 to 147 s each on 8 vCPUs (AMD EPYC, Intel Xeon).", "ωB97X-D3(BJ) relaxations and vibrations, and single points in four functionals, in PySCF, 2 runs (2 atoms): 8 to 10 s each on 4 vCPUs (AMD EPYC).", "search for a reaction's path, with the learned potential OrbMol-v2 (6 atoms): 105 s on 16 vCPUs (AMD EPYC).", "ωB97X-D3(BJ) single points along a path, in PySCF (6 atoms): 303 s on 8 vCPUs (AMD EPYC).", "ωB97X-D3(BJ) relaxation of a complex, its vibrations, and single points in four functionals, in PySCF (6 atoms): 480 s on 8 vCPUs (AMD EPYC).", "CCSD(T) in a triple-zeta basis, and MP2 in that and a quadruple-zeta one, in PySCF, 2 runs (4 atoms): 298 to 364 s each on 8 vCPUs (AMD EPYC, Intel Xeon).", "CCSD(T) in a triple-zeta basis, and MP2 in that and a quadruple-zeta one, in PySCF, 2 runs (2 atoms): 4 to 6 s each on 4 vCPUs (AMD EPYC)."]}